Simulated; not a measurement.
{"material": "Fm-3m ZrN(100) on Fm-3m K₂PdCl₆(100)", "family": "metals on semiconductors and insulators", "design": {"substrate": "K2PdCl6", "film": "ZrN", "fit": 1}, "method": "Our DFT code. r²SCAN+rVV10 with PAW at 480 eV and a dipole correction, on two stoichiometric slabs that meet at one interface, in vacuum. A metal's slab is about 12 Å thick, and another's about 18 to 22 Å, or less in the densest crystals. The learned potential PET-MAD, with D3, thins the strained film, relaxes each slab's far face, and searches the placings of a few stored endings. It moves a magnetic metal, and some other magnets, only as a whole, and those thin as a usual metal does. For up to three pairs of endings, DFT then relaxes up to 6 Å on each side of the interface, with the rest of the film rigid, and the same atoms of each slab alone. The values are those of the pair with the highest work of separation less the cost of its two cuts, which is the potential's less what the bare slabs gain in DFT. Band edges are the unstrained bulk crystals' in HSE06, plus spin–orbit shifts from r²SCAN in VASP where an element is as heavy as Cu (in a magnet, only with Se, Br, Te or I). They are lined up by the atoms' potentials in each slab's middle, and followed to the interface along any field there. Where a metal's carriers enter r²SCAN's own bands, they are read just behind the relaxed atoms. The crystals were relaxed once beforehand in VASP's r²SCAN+rVV10, and PET-MAD ranked their faces.", "check_against_measurements": {"summary": "The barriers were compared with published measurements on 249 pairs, whatever face was measured and with a pair's two barriers related by its measured gap, and were 0.45 eV off for electrons and 0.53 for holes (root mean square), with the largest misses on wide gaps. Their differences between two substrates under one metal beat predicting none, though for electrons only narrowly without the gaps of over 5 eV, but those between two metals on one substrate didn't: they were 0.44 eV off against 0.38, though 70% of those measured at 0.2 eV or more had the right sign. The works were compared with those of 62 pairs, mostly from liquid drops on ceramics or glass and then raised by 28% (the median by which the solid metals' calculated surface energies exceed their liquids' measured surface tensions), and were 0.76 J/m² too high on average, most of all on nitrides, SiC and diamond, and their differences were worse than predicting none (1.04 against 0.54 J/m²). The dipole is unchecked. Where two metals' barriers were calculated to differ by 0.65 eV or more, the measured difference was typically a third of that, so a ranking of metals is the calculation's, and may not hold in real contacts. The 25 electron barriers that were calculated at 0.6 eV or less, with 1.5 eV or more for holes, were 0.5 eV too low on average. About a fifth of the library was added after this comparison: most of its magnets, ordered alloys and semimetals, every crystal of over 24 atoms, and those with Pr, Nd or a noble gas. Eleven electron barriers with those metals, seven of them Cr's, were then 0.77 eV off, or 0.43 without Cr on BN, which was 2.2 eV too low. Three more were stopped unfinished.", "properties": {"electron barrier": {"bar": "missed, with an error in a change of substrate of 0.63 eV, against a bar of 0.40 and 1.31 for predicting no change", "least_change_taken_as_resolved": "0.65 eV"}, "hole barrier": {"bar": "missed, with an error in a change of substrate of 0.80 eV, against a bar of 0.40 and 1.71 for predicting no change", "least_change_taken_as_resolved": "0.8 eV"}}, "failed": {"a barrier's change between two metals on one substrate": "an error of 0.44 eV, against a bar of 0.40 and 0.38 for predicting no change", "work of separation": "an error in a change of 1.04 J/m², against a bar of 0.45 and 0.54 for predicting no change"}}, "known_limit": "Against measurements of liquid metals on crystals with a gap, this method's works of separation did worse than predicting no change. They are those of ideal, clean faces, and can be many times the measured ones, above all on diamond, SiC and nitrides. Our DFT code often warns that a k-mesh, which is shifted off Γ, lacks the crystal's symmetry. For 107 bulk crystals with that warning, the HSE06 gaps were within 0.1 eV of VASP's. Its effect on the slabs is untested.", "no_result": "In the learned potential PET-MAD the two crystals' atoms mix at once, so the search found no abrupt interface.", "run_times": ["HSE06 band edges of a bulk crystal in our DFT code (9 atoms): 10 s on 16 vCPUs (AMD EPYC).", "r²SCAN+rVV10 potentials and edges of a bulk crystal in our DFT code (9 atoms): 6 s on 16 vCPUs (AMD EPYC)."]}